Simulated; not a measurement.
{"formula": "Sr2GeTe4", "space_group": "Ama2", "property": "effective masses", "method": {"name": "r²SCAN+rVV10 without spin–orbit coupling or phonons, as the bare bands' conductivity masses, averaged over each edge's carriers at 300 K", "program": "The DFT code and BoltzTraP2 26.3.1", "known_error": "In our tests against HSE06 with spin–orbit coupling, r²SCAN's mean masses were 8% off for the electrons of 12 semiconductors and 13% off for the holes of nine, which were mostly too light."}, "notes": ["A carrier's mass is the harmonic mean over directions.", "The distance to the next band is the least at one k-point, among the states within 0.1 eV of the edge.", "Spin–orbit coupling on its heavy atoms can change the masses markedly.", "Coordinates of k are in the reciprocal axes of the conventional cell.", "The remaining notes are on the crystal's structure and ground state.", "Without spin–orbit coupling, a narrow gap in r²SCAN+rVV10 of a compound of Sb, Te, Hg or Tl can be too wide as well as too narrow.", "With spin–orbit coupling a gap in r²SCAN+rVV10 is usually too narrow, so it needn't be nearer the real one than the gap without."], "caution": "Some of these results are doubtful; see the notes after them.", "structure": {"cell": {"a": 11.079, "b": 11.222, "c": 7.955}, "sites": [["Sr", "4a", 0, 0, 0], ["Sr", "4b", 0.25, 0.2017, 0.4401], ["Ge", "4b", 0.25, 0.278, 0.9647], ["Te", "4b", 0.25, 0.0746, 0.8054], ["Te", "4b", 0.25, 0.4381, 0.729], ["Te", "8c", 0.0548, 0.287, 0.1448]], "relaxed_in": "r²SCAN+rVV10", "starting_structure": "a guess, made by putting other elements into another crystal's structure, and relaxing or resizing it with learned potentials"}, "values": {"electron_mass_mₑ": 0.31, "electron_masses_by_direction_mₑ": {"along c": 0.27, "along a": 0.3, "along b": 0.38}, "electron_density_of_states_mass_mₑ": 0.3, "effective_density_of_conduction_states_at_300_K_per_cm3": 4.2e+18, "conduction_bottom_at": "zone-boundary point k = (0, 1, 0)", "distance_to_the_next_conduction_band_eV": 1.04, "hole_mass_mₑ": 1.1, "hole_masses_by_direction_mₑ": {"along a": 0.75, "along b": 0.96, "along c": 2.3}, "hole_density_of_states_mass_mₑ": 1.9, "effective_density_of_valence_states_at_300_K_per_cm3": 6.6e+19, "valence_top_at": "zone-boundary point k = (0, 1, 0)", "distance_to_the_next_valence_band_eV": 0.0}, "ground_state": {"method": "r²SCAN+rVV10", "program": "dft", "energy_above_hull_meV_per_atom": 34, "magnetic_order": "none"}, "notes_on_the_results": {"notes": ["With spin–orbit coupling the valence top is at Γ, so the holes' masses may differ from these.", "The remaining notes are on the crystal's structure and ground state.", "Learned potentials relaxed some other structures of this formula and put them higher, and DFT didn't calculate them, so one may still be lower."]}, "run_times": {"this_property": ["r²SCAN+rVV10 single point with band energies, 6 runs (14 atoms, 48 k-points): from 12 s (bands at 26 k-points) to 92 s (bands at 320 k-points) on 16 vCPUs (AMD EPYC), summing to 4.5 min.", "r²SCAN+rVV10 single point with band energies (14 atoms, 48 k-points, bands at 1 k-point): 35 s on 4 vCPUs (Intel Xeon).", "BoltzTraP2, band interpolation and Boltzmann transport (14 atoms, 5 bands, 591 irreducible k-points): 8 s on 4 vCPUs (AMD EPYC).", "Together these used 74 vCPU-minutes."]}}